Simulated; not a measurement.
{"material": "Pmmn Ag₃Sn(001) on P4₂/mnm MgSb₂O₆(100)", "family": "metals on semiconductors and insulators", "design": {"substrate": "MgSb2O6", "film": "Ag3Sn", "fit": 1}, "method": "One abrupt interface between two stoichiometric slabs in vacuum, at 0 K, with the film strained to the substrate. Indices are on the axes of each space group's standard setting. Each crystal was relaxed beforehand in r²SCAN+rVV10 in VASP. The learned potential PET-MAD ranked its faces and endings, and with D3 chose the arrangement, and but for magnetic metals and some other magnets set the film's thinning and inner displacements and each slab's far face, which DFT holds as they are. r²SCAN+rVV10 in our DFT code (PAW, 480 eV, dipole correction) relaxed up to 6 Å on each side of the interface, and the same atoms of each slab alone, for up to three pairs of endings. The values are those of the pair with the highest work of separation less the cost of its two cuts, which is the potential's less what the bare slabs gain in DFT. Band edges are those of the unstrained bulk crystals in HSE06, plus any spin–orbit shift from r²SCAN in VASP, lined up by the atoms' potentials in each slab's middle, and followed to the interface along any field there.", "check_against_measurements": {"summary": "The barriers were compared with published measurements on 249 pairs, whatever face was measured and with a pair's two barriers related by its measured gap, and were 0.45 eV off for electrons and 0.53 for holes (root mean square), with the largest misses on wide gaps. Their differences between two substrates under one metal beat predicting none, though for electrons only narrowly without the gaps of over 5 eV, but those between two metals on one substrate didn't: they were 0.44 eV off against 0.38, though 70% of those measured at 0.2 eV or more had the right sign. The works were compared with those of 62 pairs, mostly from liquid drops on ceramics or glass and then raised by 28% (the median by which the solid metals' calculated surface energies exceed their liquids' measured surface tensions), and were 0.76 J/m² too high on average, most of all on nitrides, SiC and diamond, and their differences were worse than predicting none (1.04 against 0.54 J/m²). The dipole is unchecked. Where two metals' barriers were calculated to differ by 0.65 eV or more, the measured difference was typically a third of that, so a ranking of metals is the calculation's, and may not hold in real contacts. The 25 electron barriers that were calculated at 0.6 eV or less, with 1.5 eV or more for holes, were 0.5 eV too low on average. About a fifth of the library was added after this comparison: most of its magnets, ordered alloys and semimetals, every crystal of over 24 atoms, and those with Pr, Nd or a noble gas. Eleven electron barriers with those metals, seven of them Cr's, were then 0.77 eV off, or 0.43 without Cr on BN, which was 2.2 eV too low. Three more were stopped unfinished.", "properties": {"electron barrier": {"bar": "missed, with an error in a change of substrate of 0.63 eV, against a bar of 0.40 and 1.31 for predicting no change", "least_change_taken_as_resolved": "0.65 eV"}, "hole barrier": {"bar": "missed, with an error in a change of substrate of 0.80 eV, against a bar of 0.40 and 1.71 for predicting no change", "least_change_taken_as_resolved": "0.8 eV"}}, "failed": {"a barrier's change between two metals on one substrate": "an error of 0.44 eV, against a bar of 0.40 and 0.38 for predicting no change", "work of separation": "an error in a change of 1.04 J/m², against a bar of 0.45 and 0.54 for predicting no change"}}, "known_limit": "Against measurements of liquid metals on crystals with a gap, this method's works of separation did worse than predicting no change. They are those of ideal, clean faces, and can be many times the measured ones, above all on diamond, SiC and nitrides.", "warnings": ["Nothing tests whether the two crystals would react, or whether this interface could be grown. Other faces, endings or oxygen contents can give very different values."], "caution": "Some of these results are doubtful; see the notes after them.", "substrate": {"formula": "MgSb2O6", "space_group": "P4_2/mnm", "lattice_lengths_A": [4.65, 4.65, 9.254], "face": "(100)", "cells_in_the_ending": 1, "outer_planes_before_relaxing": "O₃, MgSb₂ at 0.9 Å, O₃ at 1.8 Å, O₃ at 2.3 Å", "hse06_gap_eV": 3.27, "r2scan_rvv10_gap_without_spin_orbit_coupling_eV": 2.16, "spin_orbit_coupling_included": true, "bare_ionisation_energy_eV": 9.53, "bare_electron_affinity_eV": 6.26}, "film": {"formula": "Ag3Sn", "space_group": "Pmmn", "lattice_lengths_A": [4.764, 6.022, 5.165], "face": "(001)", "cells_in_the_ending": 1, "outer_planes_before_relaxing": "AgSn, Ag₂ at 0.9 Å, Ag₂ at 2.6 Å", "note": "The lattice lengths are the unstrained crystal's, and the bare levels the strained film's.", "bare_work_function_eV": 4.39}, "fit": "3 cells of Ag₃Sn(001) on 2 of MgSb₂O₆(100), with [100] along [010], in 86.1 Å² and 216 atoms; the film is strained by +2.5% and −2.4% in the plane and +0.0% along its normal", "values": {"electron_barrier_eV": -0.0, "hole_barrier_eV": 3.27, "work_of_separation_J_per_m2": 1.2, "shortest_distance_across_A": 2.11, "interface_dipole_eV": -1.86}, "standard_errors": {"electron_barrier_eV": 0.2, "hole_barrier_eV": 0.2, "interface_dipole_eV": 0.2}, "definitions": {"electron_barrier_eV": "The substrate's conduction edge less the Fermi level.", "hole_barrier_eV": "The Fermi level less the substrate's valence edge.", "work_of_separation_J_per_m2": "The energy to part the interface into two relaxed slabs, with the film still strained.", "shortest_distance_across_A": "The shortest distance between an atom of the substrate and one of the film.", "interface_dipole_eV": "How far joining raises the film's levels against the substrate's, from where a common vacuum level puts them.", "standard_errors": "Rough allowances for tied endings, a field in a slab, charge in r²SCAN's bands or a semimetal's gap on the k-mesh. They aren't statistical, and leave out the method's own error."}, "search": ["the learned potential PET-MAD, with D3's dispersion, relaxed 32 placings, and has a work of separation of 1.34 J/m² for this one", "MgSb₂O₆ ends, before relaxing and in one cell of its face, in O₃, MgSb₂ at 0.9 Å, O₃ at 1.8 Å, O₃ at 2.3 Å", "Ag₃Sn ends, before relaxing and in one cell of its face, in AgSn, Ag₂ at 0.9 Å, Ag₂ at 2.6 Å"], "other_endings": [], "bonding": "shortest distance across 2.11 Å (Sn–O, the film's atom first); contacts within 1.17 times their covalent radii and 0.7 Å of both atoms' shortest: Sn–O 7.0 per nm² at 2.11–2.24 Å, Ag–O 7.0 per nm² at 2.38–2.44 Å, Ag–Sb 2.3 per nm² at 3.12 Å", "structure": {"cell_A": [[4.65, 0.0, 0.0], [0.0, 18.508, 0.0], [0.0, 0.0, 48.0]], "symbols": "O O O Mg Sb Sb O O O O O O Mg Sb Sb O O O O O O Mg Sb Sb O O O O O O Mg Sb Sb O O O O O O Mg Sb Sb O O O O O O Mg Sb Sb O O O O O O Mg Sb Sb O O O O O O Mg Sb Sb O O O O O O Mg Sb Sb O O O O O O Mg Sb Sb O O O O O O Mg Sb Sb O O O O O O Mg Sb Sb O O O O O O Mg Sb Sb O O O O O O Mg Sb Sb O O O O O O Mg Sb Sb O O O O O O Mg Sb Sb O O O Sn Ag Ag Ag Ag Ag Ag Sn Sn Ag Ag Ag Ag Ag Ag Sn Sn Ag Ag Ag Ag Ag Ag Sn Sn Ag Ag Ag Ag Ag Ag Sn Sn Ag Ag Ag Ag Ag Ag Sn Sn Ag Ag Ag Ag Ag Ag Sn Sn Ag Ag Ag Ag Ag Ag Sn Sn Ag Ag Ag Ag Ag Ag Sn Sn Ag Ag Ag Ag Ag Ag Sn", "substrate_atoms": 144, "positions_from_the_learned_potential_A": [[2.92, 6.29, 7.26], [2.92, 2.96, 7.26], [3.15, 18.51, 7.39], [2.37, 4.63, 8.24], [2.41, 1.56, 8.37], [2.41, 7.7, 8.37], [1.31, 18.51, 9.1], [1.27, 3.02, 9.21], [1.27, 6.24, 9.21], [3.68, 7.7, 9.85], [3.68, 1.56, 9.85], [3.7, 4.63, 9.81], [0.02, 0.0, 10.73], [4.64, 6.17, 10.7], [4.64, 3.08, 10.7], [0.89, 4.63, 11.58], [0.94, 1.59, 11.61], [0.94, 7.67, 11.61], [3.26, 6.21, 12.13], [3.26, 3.04, 12.13], [3.22, 0.0, 12.16], [2.33, 4.63, 13.04], [2.33, 1.55, 13.04], [2.33, 7.7, 13.04], [1.44, 0.0, 13.93], [1.4, 3.04, 13.96], [1.4, 6.21, 13.96], [3.73, 7.67, 14.45], [3.73, 1.59, 14.45], [3.76, 4.63, 14.48], [0.0, 0.0, 15.37], [0.0, 6.18, 15.37], [0.0, 3.08, 15.37], [0.89, 4.63, 16.25], [0.92, 1.59, 16.29], [0.92, 7.67, 16.29], [3.25, 6.21, 16.77], [3.25, 3.04, 16.77], [3.21, 0.0, 16.8], [2.33, 4.63, 17.69], [2.33, 1.55, 17.69], [2.33, 7.7, 17.69], [1.44, 0.0, 18.58], [1.4, 3.04, 18.61], [1.4, 6.21, 18.61], [3.73, 7.67, 19.1], [3.73, 1.59, 19.1], [3.76, 4.63, 19.13], [0.0, 0.0, 20.02], [0.0, 6.18, 20.02], [0.0, 3.08, 20.02], [0.87, 4.63, 20.94], [0.89, 1.6, 20.98], [0.9, 7.66, 20.97], [3.24, 6.2, 21.44], [3.23, 3.05, 21.45], [3.2, 0.0, 21.43], [2.29, 4.63, 22.4], [2.34, 1.55, 22.33], [2.35, 7.71, 22.31], [1.47, 0.0, 23.21], [1.45, 2.99, 23.42], [1.46, 6.27, 23.37], [3.76, 7.81, 23.72], [3.72, 1.49, 23.78], [3.91, 4.62, 23.68], [0.12, 0.0, 24.55], [4.56, 6.23, 24.65], [4.57, 3.02, 24.75], [1.14, 4.96, 25.81], [1.04, 1.36, 25.81], [0.96, 7.68, 25.75], [2.92, 15.55, 7.26], [2.92, 12.21, 7.26], [3.15, 9.25, 7.39], [2.37, 13.88, 8.24], [2.41, 10.81, 8.37], [2.41, 16.95, 8.37], [1.31, 9.25, 9.1], [1.27, 12.27, 9.21], [1.27, 15.49, 9.21], [3.68, 16.95, 9.85], [3.68, 10.81, 9.85], [3.7, 13.88, 9.81], [0.02, 9.25, 10.73], [4.64, 15.43, 10.7], [4.64, 12.34, 10.7], [0.89, 13.88, 11.58], [0.94, 10.84, 11.61], [0.94, 16.92, 11.61], [3.26, 15.46, 12.13], [3.26, 12.3, 12.13], [3.22, 9.25, 12.16], [2.33, 13.88, 13.04], [2.33, 10.8, 13.04], [2.33, 16.96, 13.04], [1.44, 9.25, 13.93], [1.4, 12.3, 13.96], [1.4, 15.47, 13.96], [3.73, 16.92, 14.45], [3.73, 10.84, 14.45], [3.76, 13.88, 14.48], [0.0, 9.25, 15.37], [0.0, 15.43, 15.37], [0.0, 12.33, 15.37], [0.89, 13.88, 16.25], [0.92, 10.84, 16.29], [0.92, 16.92, 16.29], [3.25, 15.47, 16.77], [3.25, 12.3, 16.77], [3.21, 9.25, 16.8], [2.33, 13.88, 17.69], [2.33, 10.8, 17.69], [2.33, 16.96, 17.69], [1.44, 9.25, 18.58], [1.4, 12.3, 18.61], [1.4, 15.47, 18.61], [3.73, 16.92, 19.1], [3.73, 10.84, 19.1], [3.76, 13.88, 19.13], [0.0, 9.25, 20.02], [0.0, 15.43, 20.02], [0.0, 12.33, 20.02], [0.87, 13.88, 20.94], [0.9, 10.85, 20.97], [0.89, 16.91, 20.98], [3.23, 15.46, 21.45], [3.24, 12.31, 21.44], [3.18, 9.25, 21.38], [2.29, 13.88, 22.4], [2.34, 10.8, 22.31], [2.34, 16.95, 22.34], [1.48, 9.25, 23.2], [1.46, 12.24, 23.37], [1.45, 15.52, 23.42], [3.72, 17.02, 23.78], [3.76, 10.69, 23.72], [3.9, 13.89, 23.68], [0.21, 9.26, 24.64], [4.57, 15.49, 24.75], [4.56, 12.28, 24.65], [1.14, 13.55, 25.8], [0.96, 10.83, 25.76], [1.04, 17.14, 25.81], [0.07, 15.43, 40.74], [0.08, 12.34, 40.48], [2.4, 13.93, 39.87], [2.4, 10.76, 39.87], [0.08, 13.92, 38.11], [0.08, 10.77, 38.11], [2.4, 15.43, 37.32], [2.4, 12.34, 37.27], [0.07, 15.43, 35.52], [0.07, 12.34, 35.51], [2.4, 13.89, 34.67], [2.4, 10.8, 34.67], [0.07, 13.88, 32.97], [0.08, 10.81, 32.98], [2.4, 15.43, 32.14], [2.4, 12.34, 32.12], [0.07, 15.42, 30.36], [0.07, 12.38, 30.37], [2.4, 13.86, 29.44], [2.36, 10.88, 29.55], [0.06, 13.9, 27.9], [0.02, 10.75, 27.98], [2.52, 15.38, 26.97], [2.46, 12.17, 26.68], [0.07, 9.26, 40.74], [0.08, 6.17, 40.48], [2.4, 7.76, 39.87], [2.4, 4.59, 39.87], [0.08, 7.75, 38.11], [0.08, 4.6, 38.11], [2.4, 9.26, 37.32], [2.4, 6.17, 37.27], [0.07, 9.26, 35.52], [0.07, 6.18, 35.51], [2.4, 7.72, 34.67], [2.4, 4.63, 34.67], [0.07, 7.71, 32.97], [0.08, 4.64, 32.98], [2.4, 9.26, 32.14], [2.4, 6.18, 32.12], [0.07, 9.25, 30.41], [0.07, 6.13, 30.37], [2.37, 7.6, 29.53], [2.39, 4.63, 29.45], [0.02, 7.77, 27.97], [0.05, 4.61, 27.91], [2.4, 9.26, 27.22], [2.46, 6.36, 26.68], [0.07, 3.09, 40.74], [0.08, 0.01, 40.48], [2.4, 1.59, 39.87], [2.4, 16.93, 39.87], [0.08, 1.58, 38.11], [0.08, 16.94, 38.11], [2.4, 3.09, 37.32], [2.4, 0.01, 37.27], [0.07, 3.09, 35.52], [0.07, 0.01, 35.51], [2.4, 1.55, 34.67], [2.4, 16.97, 34.67], [0.07, 1.54, 32.97], [0.08, 16.98, 32.98], [2.4, 3.09, 32.14], [2.4, 0.01, 32.12], [0.07, 3.08, 30.37], [0.06, 18.51, 30.35], [2.37, 1.52, 29.49], [2.36, 16.98, 29.5], [0.01, 1.56, 27.92], [0.02, 16.96, 27.92], [2.51, 3.13, 26.97], [2.35, 0.0, 26.69]], "relaxed_positions_A": [[2.92, 6.29, 7.26], [2.92, 2.96, 7.26], [3.15, 18.51, 7.39], [2.37, 4.63, 8.24], [2.41, 1.56, 8.37], [2.41, 7.7, 8.37], [1.31, 18.51, 9.1], [1.27, 3.02, 9.21], [1.27, 6.24, 9.21], [3.68, 7.7, 9.85], [3.68, 1.56, 9.85], [3.7, 4.63, 9.81], [0.02, 0.0, 10.73], [4.64, 6.17, 10.7], [4.64, 3.08, 10.7], [0.89, 4.63, 11.58], [0.94, 1.59, 11.61], [0.94, 7.67, 11.61], [3.26, 6.21, 12.13], [3.26, 3.04, 12.13], [3.22, 0.0, 12.16], [2.33, 4.63, 13.04], [2.33, 1.55, 13.04], [2.33, 7.7, 13.04], [1.44, 0.0, 13.93], [1.4, 3.04, 13.96], [1.4, 6.21, 13.96], [3.73, 7.67, 14.45], [3.73, 1.59, 14.45], [3.76, 4.63, 14.48], [0.0, 0.0, 15.37], [0.0, 6.18, 15.37], [0.0, 3.08, 15.37], [0.89, 4.63, 16.25], [0.92, 1.59, 16.29], [0.92, 7.67, 16.29], [3.25, 6.21, 16.77], [3.25, 3.04, 16.77], [3.21, 0.0, 16.8], [2.33, 4.63, 17.69], [2.33, 1.55, 17.69], [2.33, 7.7, 17.69], [1.44, 0.0, 18.58], [1.4, 3.04, 18.61], [1.4, 6.21, 18.61], [3.73, 7.67, 19.1], [3.73, 1.59, 19.1], [3.76, 4.63, 19.13], [0.0, 0.0, 20.02], [0.0, 6.18, 20.02], [0.0, 3.08, 20.02], [0.88, 4.62, 20.92], [0.91, 1.6, 20.96], [0.91, 7.66, 20.95], [3.24, 6.21, 21.42], [3.24, 3.04, 21.43], [3.2, 0.0, 21.42], [2.31, 4.63, 22.39], [2.34, 1.55, 22.34], [2.34, 7.71, 22.31], [1.45, 0.0, 23.2], [1.45, 2.99, 23.39], [1.45, 6.27, 23.34], [3.76, 7.81, 23.7], [3.72, 1.5, 23.76], [3.92, 4.62, 23.64], [0.1, -0.0, 24.56], [4.56, 6.23, 24.65], [4.59, 3.03, 24.73], [1.13, 4.96, 25.8], [1.01, 1.38, 25.79], [0.96, 7.68, 25.72], [2.92, 15.55, 7.26], [2.92, 12.21, 7.26], [3.15, 9.25, 7.39], [2.37, 13.88, 8.24], [2.41, 10.81, 8.37], [2.41, 16.95, 8.37], [1.31, 9.25, 9.1], [1.27, 12.27, 9.21], [1.27, 15.49, 9.21], [3.68, 16.95, 9.85], [3.68, 10.81, 9.85], [3.7, 13.88, 9.81], [0.02, 9.25, 10.73], [4.64, 15.43, 10.7], [4.64, 12.34, 10.7], [0.89, 13.88, 11.58], [0.94, 10.84, 11.61], [0.94, 16.92, 11.61], [3.26, 15.46, 12.13], [3.26, 12.3, 12.13], [3.22, 9.25, 12.16], [2.33, 13.88, 13.04], [2.33, 10.8, 13.04], [2.33, 16.96, 13.04], [1.44, 9.25, 13.93], [1.4, 12.3, 13.96], [1.4, 15.47, 13.96], [3.73, 16.92, 14.45], [3.73, 10.84, 14.45], [3.76, 13.88, 14.48], [0.0, 9.25, 15.37], [0.0, 15.43, 15.37], [0.0, 12.33, 15.37], [0.89, 13.88, 16.25], [0.92, 10.84, 16.29], [0.92, 16.92, 16.29], [3.25, 15.47, 16.77], [3.25, 12.3, 16.77], [3.21, 9.25, 16.8], [2.33, 13.88, 17.69], [2.33, 10.8, 17.69], [2.33, 16.96, 17.69], [1.44, 9.25, 18.58], [1.4, 12.3, 18.61], [1.4, 15.47, 18.61], [3.73, 16.92, 19.1], [3.73, 10.84, 19.1], [3.76, 13.88, 19.13], [0.0, 9.25, 20.02], [0.0, 15.43, 20.02], [0.0, 12.33, 20.02], [0.88, 13.88, 20.91], [0.91, 10.85, 20.95], [0.91, 16.91, 20.96], [3.24, 15.47, 21.42], [3.24, 12.3, 21.42], [3.17, 9.25, 21.37], [2.31, 13.88, 22.39], [2.34, 10.8, 22.31], [2.34, 16.96, 22.34], [1.47, 9.25, 23.19], [1.45, 12.24, 23.34], [1.45, 15.52, 23.39], [3.72, 17.01, 23.76], [3.76, 10.7, 23.7], [3.92, 13.89, 23.64], [0.2, 9.25, 24.63], [4.59, 15.48, 24.73], [4.56, 12.28, 24.65], [1.13, 13.55, 25.79], [0.96, 10.83, 25.72], [1.01, 17.13, 25.79], [0.09, 15.43, 40.77], [0.09, 12.34, 40.52], [2.41, 13.92, 39.9], [2.42, 10.75, 39.9], [0.09, 13.91, 38.14], [0.09, 10.76, 38.14], [2.41, 15.42, 37.35], [2.41, 12.34, 37.31], [0.09, 15.42, 35.56], [0.09, 12.34, 35.54], [2.41, 13.88, 34.71], [2.41, 10.79, 34.71], [0.09, 13.88, 33.01], [0.09, 10.8, 33.01], [2.41, 15.42, 32.18], [2.41, 12.34, 32.16], [0.06, 15.42, 30.4], [0.07, 12.38, 30.39], [2.39, 13.88, 29.49], [2.38, 10.88, 29.58], [0.06, 13.92, 27.92], [0.05, 10.73, 27.98], [2.5, 15.4, 27.05], [2.48, 12.16, 26.68], [0.09, 9.26, 40.77], [0.09, 6.17, 40.52], [2.41, 7.75, 39.9], [2.42, 4.58, 39.9], [0.09, 7.74, 38.14], [0.09, 4.59, 38.14], [2.41, 9.25, 37.35], [2.41, 6.17, 37.31], [0.09, 9.25, 35.56], [0.09, 6.17, 35.54], [2.41, 7.72, 34.71], [2.41, 4.62, 34.71], [0.09, 7.71, 33.01], [0.09, 4.63, 33.01], [2.41, 9.25, 32.18], [2.41, 6.17, 32.16], [0.08, 9.25, 30.43], [0.07, 6.13, 30.39], [2.38, 7.62, 29.58], [2.38, 4.62, 29.49], [0.05, 7.78, 27.97], [0.05, 4.59, 27.93], [2.42, 9.26, 27.27], [2.48, 6.35, 26.68], [0.09, 3.09, 40.77], [0.09, -0.0, 40.52], [2.41, 1.59, 39.9], [2.42, 16.92, 39.9], [0.09, 1.57, 38.14], [0.09, 16.93, 38.14], [2.41, 3.08, 37.35], [2.41, -0.0, 37.31], [0.09, 3.08, 35.56], [0.09, -0.0, 35.54], [2.41, 1.55, 34.71], [2.41, 16.96, 34.71], [0.09, 1.54, 33.01], [0.09, 16.97, 33.01], [2.41, 3.08, 32.18], [2.41, -0.0, 32.16], [0.06, 3.09, 30.4], [0.06, 18.51, 30.39], [2.37, 1.54, 29.54], [2.37, 16.96, 29.54], [0.03, 1.54, 27.95], [0.04, 16.97, 27.95], [2.5, 3.11, 27.05], [2.31, -0.0, 26.74]], "largest_force_eV_per_A": 0.076}, "notes_on_the_results": {"warnings": ["The Fermi level has reached r²SCAN's own conduction band, whose carriers hold it back, so the barriers are less sure. The edges are read just behind the relaxed atoms.", "A negative barrier's size isn't reliable, since the edges were corrected after the charge had settled, and the k-mesh misses the band's extremum. It means that there is little or no barrier, and that the other is about the gap."]}, "run_times": ["structure search with the learned potential PET-MAD and D3 (216 atoms): 395 s on 16 vCPUs (Intel Xeon).", "r²SCAN+rVV10 potentials and edges of a bulk crystal in our DFT code (18 atoms): 7 s on 16 vCPUs (AMD EPYC).", "HSE06 band edges of a bulk crystal in our DFT code (18 atoms): 8 s on 16 vCPUs (AMD EPYC).", "r²SCAN+rVV10 relaxation of a slab in our DFT code, 3 runs (72 to 216 atoms): 141 to 1,045 s each on 16 vCPUs (AMD EPYC, Intel Xeon).", "r²SCAN+rVV10 single point of a slab in our DFT code (216 atoms): 381 s on 60 vCPUs (Intel Xeon).", "r²SCAN+rVV10 single point of a slab in our DFT code, 2 runs (72 to 144 atoms): 129 to 249 s each on 16 vCPUs (AMD EPYC, Intel Xeon)."]}